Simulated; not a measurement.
{"reaction": "SiCl(CH3)3 + B(OH)(OSiH3)2 → Si(CH3)3(OB(OSiH3)2) + HCl", "site": "B(OH)(OSiH3)2 stands for boron's hydroxyl. The surface is silica.", "what": "Exchange. It breaks Si–Cl and H–O, and makes Si–O and H–Cl.", "about": "In area-selective deposition, unwanted growth often starts at a few sites or flaws of the surface that should stay bare. This is one first reaction at such a site, of a precursor, a fragment of one, an inhibitor, a co-reactant or a by-product. The second reactant is a small molecule that stands for one site of a surface, and its other groups only cap the bonds that would go on into the solid. It's free in the gas, so it lacks the solid's stiffness, crowding and neighbouring sites, and a cap that bends round and binds can set a value or a trend. Each molecule is taken as a monomer, though some dimerise, as many of Al's do. The entropies and rates are those of two free molecules, so they don't give a chance of sticking to a surface. The reaction was listed by rule, so the same pair may react faster in another way, and its molecules may never have been made. A complex may be held by a cap, and needn't be the lowest. Formulas show which atoms were joined at the start, and no multiple bonds.", "method": {"program": "PySCF 2.15.1, in Gaussian basis sets with density fitting. Elements beyond Kr have scalar-relativistic core potentials, and lighter ones no relativity.", "search": "The learned potential OrbMol-v2 searched each molecule's shapes, conformers and spins. It sought the path from random guesses with the bonds half made, and by drawing the free molecules together, and followed each saddle down on both sides. Isomers of one complex are taken to interconvert freely.", "structures": "The lowest few forms of each molecule and the lowest path's saddles were relaxed in ωB97X-D3(BJ), in def2-TZVP with def2-SVP on C and H. So were that path's intermediates, and the reactants' complex and the deepest one where the potential binds them by over 34 kJ/mol, in one whole spin. That functional also gave the harmonic vibrations (by finite differences), the dipoles, the Mayer bond orders and the Hirshfeld charges, whose free atoms are spherical, spin-restricted Hartree–Fock ones.", "energies": "Single points on those structures in def2-TZVPD, with no counterpoise correction. ωB97M-V is the main method, and each molecule has the spin that is lowest in it. Open shells are unrestricted, and so is a singlet saddle, pair's complex or molecule with a partly filled d shell, where ωB97X-D3(BJ) finds that lower. Those states were tested for stability only in that functional, from which the others start. The d⁰ molecules of Cr, Ru and Os were tested too, unless a doubt says otherwise, but are taken as open shells only where all four functionals prefer that by 8 kJ/mol or more, since exact exchange favours it. Other singlet molecules are restricted and untested. r²SCAN has no exact exchange, and usually puts barriers too low. Spin–orbit coupling is left out, but for the levels of free O, OH and halogen atoms, which are from separate first-order PBE0 runs in our DFT code.", "thermal_terms": "Ideal gases at 1 bar, of rigid rotors with unscaled harmonic vibrations, each in one conformer. The entropy of modes under about 100 cm⁻¹ is damped by Grimme's formula. All the methods share these terms.", "rates": "Transition-state theory from the free reactants over each saddle, with Eckart's tunnelling. That is in series with their meeting, as hard spheres 5 Å across, and with the products' parting, by detailed balance with such a meeting (or for a single product, with its falling apart at kT/h). They're forward rates, in the limit of high pressure, with any complex in a steady state. An error of 10 kJ/mol changes one eightfold at 300 °C. The shared entropies' error can be tenfold too, and isn't in the spread."}, "known_errors": ["Against measurements on small molecules, ωB97M-V missed three of our five marks. Its reaction enthalpies are off by 7 kJ/mol on average (8%) in 27 cases with no transition metal, which passed, and by 20 (24%) in 14 with one, which missed. Its 16 rates of abstraction are off threefold on average, which passed. Its 12 other rates are off twentyfold, and their changes between like cases by 106%, which missed. The worst are its only two of transition metals: Ti(NMe2)4 with NH3 is ten million times too slow, for no known reason, and Fe(CO)4 with H2, which changes spin, 20,000 times too fast. Its 20 activation energies are off by 7 kJ/mol (42%), which missed. In that order CCSD(T), which lacks that Ti case, is off by 6%, 16%, elevenfold, eightfold and 21%. Four more cases have no calculated rate. Nearly all the rates are of silanes and germanes, and none is of Mo, W, Ru, Rh or Ir, nor of an exchange between centres, a silylation, an addition to an oxo or a transfer of O.", "In 47 random cases with a rate, most of them small, a separate search from other random starts gave one over ten times higher in 1 (2%), by 300,000 times, and over ten times lower in 2.", "DFT refines only the potential's lowest saddle for a stage, unless that fails. ", "No site's model was checked against a measurement on a surface. So a small difference between two sites may be chance."], "molecules": {"SiCl(CH3)3": {"spin": "singlet", "reacting_bonds": ["Si–Cl 2.08 Å, order 1.09"], "charges_e": ["Si +0.39"], "dipole_D": 2.32, "symmetry_number": 3}, "B(OH)(OSiH3)2": {"spin": "singlet", "reacting_bonds": ["H–O 0.96 Å, order 0.91"], "dipole_D": 0.68, "symmetry_number": 1}, "Si(CH3)3(OB(OSiH3)2)": {"spin": "singlet", "reacting_bonds": ["Si–O 1.68 Å, order 1.01"], "charges_e": ["Si +0.46"], "dipole_D": 1.12, "symmetry_number": 1}, "HCl": {"spin": "singlet", "reacting_bonds": ["H–Cl 1.28 Å, order 0.99"], "dipole_D": 1.26, "symmetry_number": 1}}, "reaction_enthalpy_at_298_K_kJ_mol": {"ωB97M-V": -5.0, "PW6B95-D3(BJ)": -3.3, "PBE0-D3(BJ)": 1.4, "r²SCAN-D4": -3.4, "range": "6.4 kJ/mol, of values near zero", "signs": "too near zero to tell"}, "of_which_zero_point_kJ_mol": -11.4, "reaction_entropy_at_298_K_J_mol_K": -27.1, "ωB97M-V_reaction_free_energy_at_1_bar_kJ_mol": {"100 °C": 5.9, "200 °C": 9.7, "300 °C": 13.6, "400 °C": 17.6}, "paths": [{"whole_spin": "singlet", "tries": 200, "path": "The lowest found. A lower one may exist.", "stages": [{"saddle_between": "the reactants' complex and the products' complex, by descents on the potential, whose saddle is like this one", "imaginary_mode_cm-1": "172i", "enthalpy_over_the_free_reactants_at_298_K_kJ_mol": {"ωB97M-V": 119.9, "PW6B95-D3(BJ)": 121.1, "PBE0-D3(BJ)": 120.4, "r²SCAN-D4": 119.1, "range": "2.0 kJ/mol, 2% of their mean size", "signs": "agree"}, "of_which_zero_point_kJ_mol": 2.7, "entropy_at_298_K_J_mol_K": -175.4, "parting": ["Si–Cl 2.41 Å, order 0.65", "H–O 0.99 Å, order 0.78"], "forming": ["Si–O 2.12 Å, order 0.40", "H–Cl 1.96 Å, order 0.18"], "charge_on_the_first_reactants_atoms_e": -0.13, "structure_Å": "C 0.00 0.00 0.00; H -0.62 0.87 -0.27; H -0.63 -0.90 -0.07; H 0.83 -0.12 -0.72; Si 0.63 0.18 1.75; C 2.14 1.22 2.11; H 1.86 2.28 2.17; H 2.56 0.92 3.09; H 2.92 1.07 1.36; C -0.74 1.15 2.61; H -0.76 2.14 2.13; H -0.56 1.29 3.68; H -1.73 0.69 2.48; Cl 2.11 -1.68 1.37; O 0.07 -1.40 3.05; H 0.77 -2.03 2.74; B -0.80 -1.84 4.04; O -1.80 -1.02 4.45; Si -2.95 -1.30 5.61; H -3.79 -0.09 5.66; H -3.77 -2.48 5.24; H -2.30 -1.53 6.93; O -0.66 -3.08 4.59; Si 0.35 -4.39 4.47; H 0.99 -4.60 5.79; H -0.47 -5.57 4.10; H 1.38 -4.13 3.43"}]}], "rates": {"°C": [100, 200, 300, 400], "log10_rate_constant_cm3_per_molecule_and_s": {"ωB97M-V": [-32.5, -29.0, -26.7, -25.0], "PW6B95-D3(BJ)": [-32.7, -29.1, -26.8, -25.1], "PBE0-D3(BJ)": [-32.6, -29.0, -26.7, -25.1], "r²SCAN-D4": [-32.4, -28.9, -26.6, -25.0], "range": [0.3, 0.2, 0.2, 0.1]}, "ωB97M-V_log10_chance_per_collision": [-23.0, -19.5, -17.2, -15.6], "ωB97M-V_limited_at_300_°C_by": "a saddle", "ωB97M-V_tunnelling_factor_at_the_highest_saddle": [1.0, 1.0, 1.0, 1.0]}, "run_times": ["search over shapes, conformers and spins, with the learned potential OrbMol-v2, 3 runs (2 to 14 atoms): 10 to 47 s each on 4 vCPUs (AMD EPYC).", "ωB97X-D3(BJ) relaxations and vibrations, and single points in four functionals, in PySCF, 2 runs (13 to 14 atoms): 279 to 347 s each on 8 vCPUs (AMD EPYC, Intel Xeon).", "search over shapes, conformers and spins, with the learned potential OrbMol-v2 (25 atoms): 72 s on 16 vCPUs (Intel Xeon).", "ωB97X-D3(BJ) relaxations and vibrations, and single points in four functionals, in PySCF (25 atoms): 2,325 s on 16 vCPUs (AMD EPYC).", "ωB97X-D3(BJ) relaxations and vibrations, and single points in four functionals, in PySCF (2 atoms): 8 s on 4 vCPUs (AMD EPYC).", "search for a reaction's path, with the learned potential OrbMol-v2, 2 runs (27 atoms): 1,128 to 1,173 s each on 16 vCPUs (AMD EPYC).", "ωB97X-D3(BJ) saddle search and vibrations, and single points in four functionals, in PySCF (27 atoms): 3,295 s on 16 vCPUs (AMD EPYC)."]}